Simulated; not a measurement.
{"title": "N (adatom) + Ge (top layer) → N (top layer) + Ge (adatom), on Ge(001)-2×1", "sort": "incorporation of an adatom", "process": "epitaxy on Ge from the vapour, or its doping, pretreatment or contamination", "equation": "N (adatom) + Ge (top layer) → N (top layer) + Ge (adatom)", "surface": "Ge(001)-2×1: rows of dimers, eight to a cell. It is clean.", "series": [{"series": "incorporation of an adatom, as the dopant changes (crystal: Ge; face: (001)-2×1; cover: none)", "what_changes": "the dopant", "here": "N"}, {"series": "incorporation of an adatom, as the crystal changes (dopant: N; face: (001)-2×1; cover: none)", "what_changes": "the crystal", "here": "Ge"}], "method": {"slab": "The slab has 7 atomic layers, and was built at the bulk's r²SCAN+rVV10 lattice constants. Its lowest two layers are held, as is the underside's ending of H. The top's reconstruction and cover were chosen, and weren't tested against others. For this record DFT relaxed all but the 64 held atoms of the slab's 145 (Ge₁₁₂NH₃₂), in a periodic cell of 16.00 by 16.00 Å at 90° (2.56 nm²) that is 22.5 Å high.", "dft": "Plane-wave PAW DFT in our DFT code, with a cutoff of 510 eV (around which the plane waves fade out), the single k-point (0.25, 0.25), Gaussian smearing of 0.02 eV and a dipole correction. Structures were converged on r²SCAN+rVV10's own forces, to 0.03 eV/Å unless a doubt says otherwise, by our optimiser, in which a learned potential only chooses the next point. Each energy is then a single point with a search for lower electronic states, magnetic ones included. The values in HSE06-D3(BJ), rev-vdW-DF2 and RPBE are such single points on r²SCAN+rVV10's structures, and not those methods' own minima or saddles. RPBE has no dispersion term, so can put a state that dispersion binds, as it does a large adsorbed molecule, far too high.", "search": "Where a state's sites or forms were searched, that was done with the potential PET-MAD (PET-MAD-S 1.6, learned from r²SCAN without spin), with D3(BJ) added. DFT relaxed the lowest few, and its lowest is given, passing over any that were seen to have split or swapped atoms. A lower form may exist. DFT also began from forms that like cases had found.", "warnings": "The optimiser's points go through the program's interface for dynamics, which can warn of a trajectory's energy whenever the search jumps to an unrelated structure. A real change of electronic state at a given structure shows against its single point, and is then listed as a doubt."}, "known_errors": ["This sort of energy hasn't been checked against measurements.", "On our structures, mostly of non-metals, VASP's single points repeated 133 of r²SCAN+rVV10's barriers to 0.008 eV on average (1% of their mean size), and 159 reaction energies to 0.012 eV (1%). A finer k-mesh moved such values by under 0.01 eV on average (under 1%), and by 0.17 eV at most.", "Energies are electronic ones, extrapolated to no smearing, with no zero-point, thermal or entropy terms and no spin–orbit coupling. They hold for this slab and coverage, and the slab's size wasn't varied for this case."], "values": [{"quantity": "incorporation energy", "definition": "The change in energy as an adatom of N and one Ge atom of the top layer swap roles, which is negative where that is favoured. Each adatom is in the lowest place that was found near the site, other than those in which it enters the lattice, which can be lower. The displaced atom is kept out of the dopant's own bonds to the layer below, where it can lie lower. No path between the two was calculated.", "eV": {"r²SCAN+rVV10": -0.04, "HSE06-D3(BJ)": 0.07, "rev-vdW-DF2": -0.11, "RPBE": -0.14}, "agreement": "The slab's 3 methods with dispersion disagree on the sign, and span 0.18 eV. RPBE, without dispersion, has the same sign as r²SCAN+rVV10."}], "states": {"about": "All of these are r²SCAN+rVV10's, unless a key names another method. An atom's number is its place in the cell, and a bonded neighbour is any atom within about 1.3 times the sum of the covalent radii, which at a saddle can be a mere contact. Bader's charges are left out where their basins were doubtful, and on a slab with covalent bonds between like atoms, where their signs can mislead. Löwdin's are on another scale, and are too positive by the electrons that their orbitals miss, as their mean shows. Atoms' moments are Hirshfeld's. A slab's gap and edges are those of the whole thin slab at its k-points, surface states and underside included, so they aren't the material's own. Those points omit Γ, so they can overstate even the slab's gap, and serve only to compare states. The dipole is the whole cell's, and is positive where its positive end is on top.", "each": [{"state": "N as an adatom", "formula": "Ge₁₁₂NH₃₂", "forms_relaxed_by_dft": 3, "bonded_neighbours_Å": {"N145": "Ge16 1.75, Ge15 1.78", "Ge11": "Ge27 2.42, Ge23 2.42, Ge12 2.53"}, "loewdin_charges_e": {"N145": -0.77, "Ge11": 0.2, "mean of all atoms": 0.03}, "moments_muB": {"cell": 1.0, "Ge15": 0.36, "N145": 0.11}, "gap_eV": {"r²SCAN+rVV10": 0.43, "HSE06-D3(BJ)": 0.73}, "band_edges_from_the_vacuum_eV": {"r²SCAN+rVV10": {"highest_filled": -4.89, "lowest_empty": -4.46}, "HSE06-D3(BJ)": {"highest_filled": -4.96, "lowest_empty": -4.22}}, "dipole_e_Å": -0.2, "positions_Å": "Ge11 9.02 7.93 14.92; Ge12 11.39 7.96 15.78; Ge15 8.38 12.02 15.61; Ge16 11.47 12.02 15.12; Ge23 8.08 5.84 14.13; Ge27 8.07 10.00 14.11; N145 10.07 12.32 16.12"}, {"state": "N in the top layer, and the Ge atom that it displaced as an adatom nearby", "formula": "Ge₁₁₂NH₃₂", "forms_relaxed_by_dft": 8, "bonded_neighbours_Å": {"Ge145": "Ge12 2.51, Ge8 2.53, Ge24 2.56", "N11": "Ge27 1.91, Ge23 1.93, Ge12 1.93"}, "loewdin_charges_e": {"Ge145": 0.04, "N11": -0.76, "mean of all atoms": 0.03}, "moments_muB": {"cell": 1.0, "Ge7": 0.51}, "gap_eV": {"r²SCAN+rVV10": 0.54, "HSE06-D3(BJ)": 0.86}, "band_edges_from_the_vacuum_eV": {"r²SCAN+rVV10": {"highest_filled": -4.93, "lowest_empty": -4.39}, "HSE06-D3(BJ)": {"highest_filled": -5.0, "lowest_empty": -4.14}}, "dipole_e_Å": -0.11, "positions_Å": "Ge8 11.10 4.19 15.40; N11 8.77 7.97 14.71; Ge12 10.63 7.95 15.22; Ge23 8.16 6.27 14.03; Ge24 11.92 6.04 13.87; Ge27 8.15 9.65 14.03; Ge145 12.09 6.28 16.41"}]}, "run_times": ["relaxations with the learned potential PET-MAD and D3(BJ), 2 runs (145 atoms): 193 to 605 s each on 8 vCPUs (AMD EPYC, Intel Xeon).", "a run of our DFT code that needed more memory, 9 runs (145 atoms): 561 to 1,394 s each on 16 vCPUs (AMD EPYC, Intel Xeon).", "r²SCAN+rVV10 relaxation in our DFT code, with the learned potential PET-MAD choosing the steps, 9 runs (145 atoms): 327 to 852 s each on 32 vCPUs (AMD EPYC, Intel Xeon).", "r²SCAN+rVV10 single point in our DFT code, with a search for lower electronic states, 11 runs (145 atoms): 320 to 1,363 s each on 16 vCPUs (AMD EPYC, Intel Xeon).", "r²SCAN+rVV10 relaxation in our DFT code, with the learned potential PET-MAD choosing the steps, 2 runs (145 atoms): 827 to 970 s each on 16 vCPUs (AMD EPYC, Intel Xeon).", "rev-vdW-DF2 single point in our DFT code, with a search for lower electronic states, 2 runs (145 atoms): 230 to 252 s each on 16 vCPUs (AMD EPYC).", "RPBE single point in our DFT code, with a search for lower electronic states, 2 runs (145 atoms): 238 to 334 s each on 16 vCPUs (AMD EPYC, Intel Xeon).", "HSE06-D3(BJ) single point in our DFT code, with a search for lower electronic states, 2 runs (145 atoms): 36 to 44 s each on one H100."]}